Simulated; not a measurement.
{"series": "A film of HfO₂, 8 cation planes thick, at the polar bulk's lattice, between Rh(110) electrodes", "what_changes": "the film's phase, on a face of the fluorite's cube", "about": "These values are gathered from the members' own records, and the series may have further members that aren't given here. A pair of members is compared in the methods that have both. The methods disagree on it if two put it in opposite orders, each by more than any stated margin, and it's otherwise too close to tell if one is within that margin. Signs are counted likewise. A percentage is null where the mean size is within the margin. Agreement between methods doesn't show that they're right.", "quantities": [{"quantity": "the mean of the two faces' electron barriers, with HSE06's band edges, in eV", "methods_and_checks": ["Each is a shorted, periodic stack at 0 K, relaxed in r²SCAN+rVV10 in VASP from one domain, with interfaces that the learned potential PET-MAD proposed. The other methods are single points on that structure. The electrodes are strained onto the film, by amounts and in cells that can differ between members. An alloy is one ordered arrangement. A stack with an electrode of pure Fe, Co or Ni has collinear spin, and any other has no spin, even if it's magnetic. A barrier is the distance from the Fermi level to the film's band edge, extrapolated to its outermost cations along the straight line of the electrostatic potential at its middle's atoms, whose slope is the field. In a polar (001) fluorite that line is fitted with a tail from each face, which falls to 31% a plane, so its field is the one that the middle would have without the faces' distortions. The values with HSE06's edges are r²SCAN+rVV10's, moved by HSE06's shift of the edge in the film's bulk, so for one bulk their changes are r²SCAN+rVV10's own. These ideal interfaces miss our marks against measured ones, which are rough, oxidised and full of defects. Our 52 barriers with HSE06's edges are a mean of 0.6 eV (28%) off, counting three that we couldn't calculate as wholly wrong, and their changes between electrodes 0.47 eV (94%), with 71% of signs right. In GaN the Fermi level always came out too near the valence band, by up to 1.2 eV. In our own tests, HSE06 in the whole stack differed from its edges alone by a mean of 0.15 eV, and by up to 0.7 (25%). An electrode twice as thick moved two stacks' barriers by up to 0.07 eV (3%), and Quantum ESPRESSO matched VASP's PBEsol barriers to a mean of 0.01 eV (under 1%). Faces of nearly the same energy can have very different barriers, and the search can miss a lower one. Between HfO₂, Hf₀.₅Zr₀.₅O₂ and ZrO₂ on one electrode, beyond the usual shift between those films, 30% of the barriers differed by over 0.25 eV (14% of their mean), and the worst by 2.5 eV, which can reverse the change on switching. So such a difference may come from the face that was found, and not from the film or electrode."], "members": [{"member": "monoclinic (P2₁/c)", "HSE06's edges on r²SCAN+rVV10's line-up": 2.12}, {"member": "polar (Pca2₁)", "HSE06's edges on r²SCAN+rVV10's line-up": 3.22}, {"member": "tetragonal (P4₂/nmc)", "note": "The film is reconstructed at a face, which can move a barrier by several tenths of an eV.", "HSE06's edges on r²SCAN+rVV10's line-up": 2.62}]}, {"quantity": "the mean of the two faces' electron barriers, in eV", "methods_and_checks": ["Each is a shorted, periodic stack at 0 K, relaxed in r²SCAN+rVV10 in VASP from one domain, with interfaces that the learned potential PET-MAD proposed. The other methods are single points on that structure. The electrodes are strained onto the film, by amounts and in cells that can differ between members. An alloy is one ordered arrangement. A stack with an electrode of pure Fe, Co or Ni has collinear spin, and any other has no spin, even if it's magnetic. A barrier is the distance from the Fermi level to the film's band edge, extrapolated to its outermost cations along the straight line of the electrostatic potential at its middle's atoms, whose slope is the field. In a polar (001) fluorite that line is fitted with a tail from each face, which falls to 31% a plane, so its field is the one that the middle would have without the faces' distortions. These ideal interfaces miss our marks against measured ones, which are rough, oxidised and full of defects. Our 52 barriers with HSE06's edges are a mean of 0.6 eV (28%) off, counting three that we couldn't calculate as wholly wrong, and their changes between electrodes 0.47 eV (94%), with 71% of signs right. In GaN the Fermi level always came out too near the valence band, by up to 1.2 eV. In our own tests, HSE06 in the whole stack differed from its edges alone by a mean of 0.15 eV, and by up to 0.7 (25%). An electrode twice as thick moved two stacks' barriers by up to 0.07 eV (3%), and Quantum ESPRESSO matched VASP's PBEsol barriers to a mean of 0.01 eV (under 1%). Faces of nearly the same energy can have very different barriers, and the search can miss a lower one. Between HfO₂, Hf₀.₅Zr₀.₅O₂ and ZrO₂ on one electrode, beyond the usual shift between those films, 30% of the barriers differed by over 0.25 eV (14% of their mean), and the worst by 2.5 eV, which can reverse the change on switching. So such a difference may come from the face that was found, and not from the film or electrode."], "members": [{"member": "monoclinic (P2₁/c)", "r²SCAN+rVV10": 1.72, "PBEsol": 1.43, "LDA": 1.38, "RPBE": 1.58, "TASK": 2.17}, {"member": "polar (Pca2₁)", "r²SCAN+rVV10": 2.8, "PBEsol": 2.48, "LDA": 2.39, "RPBE": 2.61, "TASK": 3.36}, {"member": "tetragonal (P4₂/nmc)", "note": "The film is reconstructed at a face, which can move a barrier by several tenths of an eV.", "r²SCAN+rVV10": 2.24, "PBEsol": 1.93, "LDA": 1.85, "RPBE": 2.11, "TASK": 2.72}], "agreement": {"margin": 0.05, "all methods": {"on_each_member's_sign": {"agree": 3, "disagree": 0}, "on_each_pair's_order": {"agree": 3, "disagree": 0}}, "PBEsol against r²SCAN+rVV10": {"on_each_member's_sign": {"agree": 3, "disagree": 0}, "on_each_pair's_order": {"agree": 3, "disagree": 0}, "mean_difference": -0.307, "mean_absolute_difference_as_percent_of_the_mean_size": 13.6, "mean_absolute_difference_in_changes_between_members_as_percent_of_their_mean_size": 2.8}, "LDA against r²SCAN+rVV10": {"on_each_member's_sign": {"agree": 3, "disagree": 0}, "on_each_pair's_order": {"agree": 3, "disagree": 0}, "mean_difference": -0.38, "mean_absolute_difference_as_percent_of_the_mean_size": 16.9, "mean_absolute_difference_in_changes_between_members_as_percent_of_their_mean_size": 6.5}, "RPBE against r²SCAN+rVV10": {"on_each_member's_sign": {"agree": 3, "disagree": 0}, "on_each_pair's_order": {"agree": 3, "disagree": 0}, "mean_difference": -0.153, "mean_absolute_difference_as_percent_of_the_mean_size": 6.8, "mean_absolute_difference_in_changes_between_members_as_percent_of_their_mean_size": 5.6}, "TASK against r²SCAN+rVV10": {"on_each_member's_sign": {"agree": 3, "disagree": 0}, "on_each_pair's_order": {"agree": 3, "disagree": 0}, "mean_difference": 0.497, "mean_absolute_difference_as_percent_of_the_mean_size": 22.0, "mean_absolute_difference_in_changes_between_members_as_percent_of_their_mean_size": 10.2}}}, {"quantity": "the energy over the polar capacitor's, in meV per formula unit", "methods_and_checks": ["Each is a shorted, periodic stack at 0 K, relaxed in r²SCAN+rVV10 in VASP from one domain, with interfaces that the learned potential PET-MAD proposed. The other methods are single points on that structure. The electrodes are strained onto the film, by amounts and in cells that can differ between members. An alloy is one ordered arrangement. A stack with an electrode of pure Fe, Co or Ni has collinear spin, and any other has no spin, even if it's magnetic. These energies have no measured values to be checked against. Faces of nearly the same energy can have very different barriers, and the search can miss a lower one. Between HfO₂, Hf₀.₅Zr₀.₅O₂ and ZrO₂ on one electrode, beyond the usual shift between those films, 30% of the barriers differed by over 0.25 eV (14% of their mean), and the worst by 2.5 eV, which can reverse the change on switching. So such a difference may come from the face that was found, and not from the film or electrode."], "members": [{"member": "monoclinic (P2₁/c)", "r²SCAN+rVV10": -38.36, "PBEsol": -52.62, "LDA": -37.92, "RPBE": -104.18}, {"member": "tetragonal (P4₂/nmc)", "note": "The film is reconstructed at a face, which can move a barrier by several tenths of an eV.", "r²SCAN+rVV10": 83.73, "PBEsol": 74.19, "LDA": 82.74, "RPBE": 40.41}], "agreement": {"margin": 3.0, "all methods": {"on_each_member's_sign": {"agree": 2, "disagree": 0}, "on_each_pair's_order": {"agree": 1, "disagree": 0}}, "PBEsol against r²SCAN+rVV10": {"on_each_member's_sign": {"agree": 2, "disagree": 0}, "on_each_pair's_order": {"agree": 1, "disagree": 0}, "mean_difference": -11.9, "mean_absolute_difference_as_percent_of_the_mean_size": 19.5, "mean_absolute_difference_in_changes_between_members_as_percent_of_their_mean_size": 3.9}, "LDA against r²SCAN+rVV10": {"on_each_member's_sign": {"agree": 2, "disagree": 0}, "on_each_pair's_order": {"agree": 1, "disagree": 0}, "mean_difference": -0.275, "mean_absolute_difference_as_percent_of_the_mean_size": 1.2, "mean_absolute_difference_in_changes_between_members_as_percent_of_their_mean_size": 1.2}, "RPBE against r²SCAN+rVV10": {"on_each_member's_sign": {"agree": 2, "disagree": 0}, "on_each_pair's_order": {"agree": 1, "disagree": 0}, "mean_difference": -54.6, "mean_absolute_difference_as_percent_of_the_mean_size": 89.4, "mean_absolute_difference_in_changes_between_members_as_percent_of_their_mean_size": 18.4}}}]}